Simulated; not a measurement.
{"series": "Paramagnetic pairs with an interstitial Ga in β-Ga₂O₃, at the charge +1", "what_changes": "its partner (a small v is a vacancy)", "about": "These values are gathered from the members' own records, and the series may have further members that aren't given here. A pair of members is compared in the methods that have both. The methods disagree on it if two put it in opposite orders, each by more than any stated margin, and it's otherwise too close to tell if one is within that margin. Signs are counted likewise. A percentage is null where the mean size is within the margin. Agreement between methods doesn't show that they're right.", "quantities": [{"quantity": "the principal hyperfine coupling of ⁶⁹Ga, for the shell and along the axis where it's largest in HSE06, in MHz", "methods_and_checks": ["These are calculated by DFT in VASP, in HSE06, a dielectric-dependent PBE0, r²SCAN and PBEsol, all at HSE06's static structure, with no spin–orbit coupling. Even in the hybrids, a small isotropic part can be off by tens of per cent or more for that reason, as each record's tests on radicals show. Each cell has one k-point. For the same spin density a coupling goes as 1/S. Against measured couplings, HSE06's median error in size was 7% for nuclei other than transition-metal guests' own, which passed our check, and 39% for those, which missed it: d³ and d⁵ ions were too small, and the d⁷ and d⁸ ions of Co, Ni and Cu too large."], "members": [{"member": "Ca_Ga, S = 1/2", "note": "on site 2 of Ga's 2 kinds (6 O at a mean 2.00 Å in the crystal); never the lowest charge", "HSE06": 2283.0, "DD-PBE0": 2297.0, "r²SCAN": 2208.0, "PBEsol": 1905.0}, {"member": "Mg_Ga, S = 1/2", "note": "on site 2 of Ga's 2 kinds (6 O at a mean 2.00 Å in the crystal); never the lowest charge", "HSE06": 2474.0, "DD-PBE0": 2491.0, "r²SCAN": 2376.0, "PBEsol": 2012.0}, {"member": "N_O, S = 1/2", "note": "on site 3 of O's 3 kinds (3 Ga at a mean 1.87 Å in the crystal); never the lowest charge", "HSE06": 1959.0, "DD-PBE0": 1976.0, "r²SCAN": 1860.0, "PBEsol": 1528.0}], "agreement": {"margin": 1.0, "all methods": {"on_each_member's_sign": {"agree": 3, "disagree": 0}, "on_each_pair's_order": {"agree": 3, "disagree": 0}}, "DD-PBE0 against HSE06": {"on_each_member's_sign": {"agree": 3, "disagree": 0}, "on_each_pair's_order": {"agree": 3, "disagree": 0}, "mean_difference": 16.0, "mean_absolute_difference_as_percent_of_the_mean_size": 0.7, "mean_absolute_difference_in_changes_between_members_as_percent_of_their_mean_size": 0.6}, "r²SCAN against HSE06": {"on_each_member's_sign": {"agree": 3, "disagree": 0}, "on_each_pair's_order": {"agree": 3, "disagree": 0}, "mean_difference": -90.7, "mean_absolute_difference_as_percent_of_the_mean_size": 4.1, "mean_absolute_difference_in_changes_between_members_as_percent_of_their_mean_size": 4.7}, "PBEsol against HSE06": {"on_each_member's_sign": {"agree": 3, "disagree": 0}, "on_each_pair's_order": {"agree": 3, "disagree": 0}, "mean_difference": -424.0, "mean_absolute_difference_as_percent_of_the_mean_size": 18.9, "mean_absolute_difference_in_changes_between_members_as_percent_of_their_mean_size": 16.3}}}, {"quantity": "the principal hyperfine coupling of ¹⁷O, for the shell and along the axis where it's largest in HSE06, in MHz", "methods_and_checks": ["These are calculated by DFT in VASP, in HSE06, a dielectric-dependent PBE0, r²SCAN and PBEsol, all at HSE06's static structure, with no spin–orbit coupling. Even in the hybrids, a small isotropic part can be off by tens of per cent or more for that reason, as each record's tests on radicals show. Each cell has one k-point. For the same spin density a coupling goes as 1/S. Against measured couplings, HSE06's median error in size was 7% for nuclei other than transition-metal guests' own, which passed our check, and 39% for those, which missed it: d³ and d⁵ ions were too small, and the d⁷ and d⁸ ions of Co, Ni and Cu too large."], "members": [{"member": "Ca_Ga, S = 1/2", "note": "on site 2 of Ga's 2 kinds (6 O at a mean 2.00 Å in the crystal); never the lowest charge", "HSE06": -117.0, "DD-PBE0": -117.0, "r²SCAN": -117.0, "PBEsol": -105.0}, {"member": "Mg_Ga, S = 1/2", "note": "on site 2 of Ga's 2 kinds (6 O at a mean 2.00 Å in the crystal); never the lowest charge", "HSE06": -111.0, "DD-PBE0": -111.0, "r²SCAN": -111.0, "PBEsol": -100.0}, {"member": "N_O, S = 1/2", "note": "on site 3 of O's 3 kinds (3 Ga at a mean 1.87 Å in the crystal); never the lowest charge", "HSE06": -116.0, "DD-PBE0": -116.0, "r²SCAN": -113.0, "PBEsol": -98.1}], "agreement": {"margin": 1.0, "all methods": {"on_each_member's_sign": {"agree": 3, "disagree": 0}, "on_each_pair's_order": {"agree": 1, "disagree": 1, "too_close_to_tell": 1}}, "DD-PBE0 against HSE06": {"on_each_member's_sign": {"agree": 3, "disagree": 0}, "on_each_pair's_order": {"agree": 2, "disagree": 0, "too_close_to_tell": 1}, "mean_difference": 0.0, "mean_absolute_difference_as_percent_of_the_mean_size": 0.0, "mean_absolute_difference_in_changes_between_members_as_percent_of_their_mean_size": 0.0}, "r²SCAN against HSE06": {"on_each_member's_sign": {"agree": 3, "disagree": 0}, "on_each_pair's_order": {"agree": 2, "disagree": 0, "too_close_to_tell": 1}, "mean_difference": 1.0, "mean_absolute_difference_as_percent_of_the_mean_size": 0.9, "mean_absolute_difference_in_changes_between_members_as_percent_of_their_mean_size": 50.0}, "PBEsol against HSE06": {"on_each_member's_sign": {"agree": 3, "disagree": 0}, "on_each_pair's_order": {"agree": 1, "disagree": 1, "too_close_to_tell": 1}, "mean_difference": 13.6, "mean_absolute_difference_as_percent_of_the_mean_size": 11.9, "mean_absolute_difference_in_changes_between_members_as_percent_of_their_mean_size": 115.0}}}]}